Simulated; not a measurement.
{"formula": "BaTa4O11", "space_group": "R32", "property": "orbital make-up of the electronic states", "method": {"name": "r²SCAN, with Löwdin's projections of the states", "program": "our DFT code", "known_error": "In our tests on 61 crystals, our DFT code and VASP agreed within 0.05 eV on a centre and 1 point on a share nine times in ten, but another choice of orbitals often changes a share by 10 to 60% of itself, and typically moves a centre by 0.1 eV, or by 0.3 for an early metal's d and 0.7 for a metal's p."}, "notes": ["Our DFT code projects the states on free atoms' orbitals, made orthogonal by Löwdin's method, and our own script averages over energy, so counts and shares are approximate.", "A shell's centre is the mean energy of the middle 80% of its filled states, over all its element's atoms, and its marks are the means around their 10% and 90% points. Its count includes its share of the bonds, so a formally empty shell has one too.", "What a shell has below the lowest energy that is counted, as in the 2s bands of N, O and F, is left out, so its count can be short.", "Energies are from the valence-band top, and states are counted down to −12 eV, or −17 for Ba 5p. A shell may have gaps between its marks, so its centre is a mean and needn't be a level. Weight in a distant band can pull a mark far out, and the centre too.", "The shares of the highest filled and the lowest empty state are means over any states that are degenerate with them. Those within 0.3 eV can differ, since a flatter band nearby can outweigh that state.", "The rest of the states lies in shells that aren't named, such as most elements' outer s, or in no orbital, as between the atoms. Most metals' empty p shells aren't projected on, so their neighbours' counts and shares take in part of that weight.", "The empty d shell of Ba is projected on for the shares, and not for the counts.", "The d shell of Ba is wide enough to take in part of the neighbours' states, so its weight in the filled states can be too high.", "These states are calculated without spin–orbit coupling, which would split Ba 5p and Ta 5d.", "The remaining notes are on the crystal's structure and ground state.", "In a wide-gap oxide of Ti, V, Nb, Ta, Mo or W, the gap in r²SCAN is typically 0 to 15% below the measured edge of absorption, by our tests.", "With spin–orbit coupling a gap in r²SCAN is usually too narrow, so it needn't be nearer the real one than the gap without."], "values": {"filled_shells": {"Ba 5p": {"electrons_per_atom": 5.9, "centre_eV": -9.89, "lower_mark_eV": -10.0, "upper_mark_eV": -8.0}, "Ta 5d": {"electrons_per_atom": 2.3, "centre_eV": -3.65, "lower_mark_eV": -5.3, "upper_mark_eV": -1.5}, "O 2p": {"electrons_per_atom": 4.9, "centre_eV": -2.28, "lower_mark_eV": -4.9, "upper_mark_eV": -0.5}}, "shares_within_0.3_eV_of_the_valence_band_top_percent": {"O 2p": 96, "Ta 5d": 2, "the rest": 2}, "shares_within_0.3_eV_of_the_conduction_band_bottom_percent": {"Ta 5d": 83, "O 2p": 14, "Ba 5d": 1, "the rest": 2}, "shares_of_the_highest_filled_state_percent": {"O 2p": 96, "Ta 5d": 2, "the rest": 2}, "shares_of_the_lowest_empty_state_percent": {"Ta 5d": 85, "O 2p": 12, "Ba 5d": 1, "the rest": 2}}, "structure": {"cell": {"a": 6.284, "c": 36.979}, "sites": [["Ba", "6c", 0, 0, 0.0771], ["Ta", "6c", 0, 0, 0.2493], ["Ta", "9d", 0.6266, 0, 0], ["Ta", "9e", 0.3565, 0, 0.5], ["O", "6c", 0, 0, 0.1556], ["O", "6c", 0, 0, 0.3431], ["O", "9d", 0.2467, 0, 0], ["O", "9e", 0.7564, 0, 0.5], ["O", "18f", 0.034, 0.7648, 0.2816], ["O", "18f", 0.043, 0.2718, 0.7819]], "relaxed_in": "r²SCAN", "starting_structure": "a guess, made by putting other elements into another crystal's structure, and relaxing or resizing it with learned potentials"}, "ground_state": {"method": "r²SCAN", "program": "our DFT code", "energy_above_hull_meV_per_atom": 2, "magnetic_order": "none"}, "notes_on_the_results": {"notes": ["The highest energy at which Ba 5p holds most of the states is −9.82 eV, and the next band begins 3.50 eV above that."]}, "run_times": {"this_property": ["Our DFT code, r²SCAN single point with density of states, 2 runs (32 atoms, 5×5×5 k-mesh, 11×11×11 k-mesh for the density of states): 2.3 to 2.6 min each on 16 vCPUs (AMD EPYC).", "Of these, the runs added for the analysis of the shells (methods run: r²SCAN) used 37 vCPU-minutes.", "Of these, the runs added for the analysis of the band edges (methods run: r²SCAN) used 42 vCPU-minutes.", "A calculation may also rest on runs that weren't added for it."]}}